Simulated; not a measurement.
{"formula": "CsH4F5", "space_group": "I4_1/a", "property": "orbital make-up of the electronic states", "method": {"name": "r²SCAN, with Löwdin's projections of the states", "program": "our DFT code", "known_error": "In our tests on 61 crystals, our DFT code and VASP agreed within 0.05 eV on a centre and 1 point on a share nine times in ten, but another choice of orbitals often changes a share by 10 to 60% of itself, and typically moves a centre by 0.1 eV, or by 0.3 for an early metal's d and 0.7 for a metal's p."}, "notes": ["Our DFT code projects the states on free atoms' orbitals, made orthogonal by Löwdin's method, and our own script averages over energy, so counts and shares are approximate.", "A shell's centre is the mean energy of the middle 80% of its filled states, over all its element's atoms, and its marks are the means around their 10% and 90% points. Its count includes its share of the bonds, so a formally empty shell has one too.", "What a shell has below the lowest energy that is counted, as in the 2s bands of N, O and F, is left out, so its count can be short.", "Energies are from the valence-band top, and states are counted down to −12 eV, or −17 for Cs 5p. A shell may have gaps between its marks, so its centre is a mean and needn't be a level. Weight in a distant band can pull a mark far out, and the centre too.", "The shares of the highest filled and the lowest empty state are means over any states that are degenerate with them. Those within 0.3 eV can differ, since a flatter band nearby can outweigh that state.", "The empty d shell of Cs isn't projected on, so the other atoms' shares take in part of that weight.", "These states are calculated without spin–orbit coupling, which would split Cs 5p.", "The remaining notes are on the crystal's structure and ground state.", "The gap of a halide in r²SCAN is typically 25 to 35% too narrow, by our tests."], "caution": "Some of these results are doubtful; see the notes after them.", "values": {"filled_shells": {"Cs 5p": {"electrons_per_atom": 6.0, "centre_eV": -2.98, "lower_mark_eV": -3.6, "upper_mark_eV": -1.9}, "H 1s": {"electrons_per_atom": 0.3, "centre_eV": -4.42, "lower_mark_eV": -4.7, "upper_mark_eV": -3.3}, "F 2p": {"electrons_per_atom": 5.6, "centre_eV": -1.07, "lower_mark_eV": -4.5, "upper_mark_eV": -0.1}}, "shares_within_0.3_eV_of_the_valence_band_top_percent": {"F 2p": 96, "the rest": 4}, "shares_within_0.3_eV_of_the_conduction_band_bottom_percent": {"H 1s": 16, "F 2p": 2, "the rest": 82}, "shares_of_the_highest_filled_state_percent": {"F 2p": 93, "the rest": 7}, "shares_of_the_lowest_empty_state_percent": {"H 1s": 14, "F 2p": 1, "the rest": 85}}, "structure": {"origin_choice": 2, "cell": {"a": 6.683, "c": 13.877}, "sites": [["Cs", "4a", 0, 0.25, 0.125], ["H", "16f", 0.1196, 0.1159, 0.6869], ["F", "4b", 0, 0.25, 0.625], ["F", "16f", 0.1972, 0.0238, 0.7256]], "relaxed_in": "r²SCAN", "starting_structure": "a guess, made by putting other elements into another crystal's structure, and relaxing or resizing it with learned potentials"}, "ground_state": {"method": "r²SCAN", "program": "our DFT code", "energy_above_hull_meV_per_atom": 0, "magnetic_order": "none"}, "notes_on_the_results": {"notes": ["The highest energy at which Cs 5p holds most of the states is −2.65 eV, and the next band begins 1.65 eV above that.", "The rest of the states lies in shells that aren't named, such as most elements' outer s, or in no orbital, as between the atoms. At the conduction-band bottom it is so large that the named shells are a poor description. Most metals' empty p shells aren't projected on, so their neighbours' counts and shares take in part of that weight."]}, "run_times": {"this_property": ["Our DFT code, r²SCAN single point with density of states (20 atoms, 4×4×4 k-mesh, 9×9×9 k-mesh for the density of states): 11 s on 16 vCPUs (AMD EPYC)."]}}